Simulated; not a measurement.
{"formula": "Sr2InS4", "space_group": "P-1", "property": "effective masses", "method": {"name": "r²SCAN+rVV10 without spin–orbit coupling or phonons, as the bare bands' conductivity masses, averaged over each edge's carriers at 300 K", "program": "The DFT code and BoltzTraP2 26.3.1", "known_error": "In our tests against HSE06 with spin–orbit coupling, r²SCAN's mean masses were 8% off for the electrons of 12 semiconductors and 13% off for the holes of nine, which were mostly too light."}, "notes": ["A carrier's mass is the harmonic mean over directions.", "The distance to the next band is the least at one k-point, among the states within 0.1 eV of the edge.", "Values are capped at 50 mₑ. A heavier mass is only rough, and the interpolation's noise can make it far too light.", "Coordinates of k are in the reciprocal axes of the conventional cell.", "The remaining notes are on the crystal's structure and ground state.", "The gap in r²SCAN+rVV10 is typically 20 to 30% too narrow, by our tests."], "values": {"electron_mass_mₑ": 0.81, "electron_masses_by_direction_mₑ": {"along a": 0.29, "at 12° from [01−1]": 8.0, "at 4° from [011]": 11}, "electron_density_of_states_mass_mₑ": 2.6, "effective_density_of_conduction_states_at_300_K_per_cm3": 1.1e+20, "conduction_bottom_at": "zone-boundary point k = (0.5, 0, 0)", "distance_to_the_next_conduction_band_eV": 0.0, "hole_mass_mₑ": 2.8, "hole_masses_by_direction_mₑ": {"at 7° from b": 1.6, "at 6° from a": 2.3, "normal to the ab plane": "over 50"}, "hole_density_of_states_mass_mₑ": 4.5, "effective_density_of_valence_states_at_300_K_per_cm3": 2.4e+20, "valence_top_at": "zone-boundary point k = (0.5, 0, −0.5)", "distance_to_the_next_valence_band_eV": 0.0}, "structure": {"cell": {"a": 5.931, "b": 9.627, "c": 12.703, "alpha": 104.1, "beta": 90.37, "gamma": 90.69}, "sites": [["Sr", "2i", 0.2405, 0.0827, 0.3755], ["Sr", "2i", 0.2527, 0.6223, 0.4789], ["Sr", "2i", 0.2561, 0.4252, 0.108], ["Sr", "2i", 0.2593, 0.884, 0.8438], ["In", "2i", 0.1689, 0.8043, 0.1067], ["In", "2i", 0.3148, 0.2115, 0.6975], ["S", "2i", 0.072, 0.3571, 0.3105], ["S", "2i", 0.2423, 0.3339, 0.5587], ["S", "2i", 0.2441, 0.0532, 0.1157], ["S", "2i", 0.2458, 0.6199, 0.9445], ["S", "2i", 0.2532, 0.2109, 0.8871], ["S", "2i", 0.2595, 0.9508, 0.6078], ["S", "2i", 0.2593, 0.7444, 0.2806], ["S", "2i", 0.4279, 0.3566, 0.3103]], "relaxed_in": "r²SCAN+rVV10", "starting_structure": "a guess, made by putting other elements into another crystal's structure, and relaxing or resizing it with learned potentials"}, "ground_state": {"method": "r²SCAN+rVV10", "program": "dft", "energy_above_hull_meV_per_atom": 34, "magnetic_order": "none"}, "notes_on_the_results": {"notes": ["Two bands meet at the conduction bottom, to within 5 meV.", "The valence band comes within 0.02 eV of its top at the zone-boundary point k = (0.5, 0, 0) too.", "Holes, whose edge lies at the zone-boundary point k = (0.5, 0, −0.5): 1.63 mₑ at 7° from b, 2.26 at 6° from a and 81 normal to the ab plane, with a harmonic mean of 2.80. Their band comes within 0.02 eV of that edge at the zone-boundary point k = (0.5, 0, 0), where the gap counts as direct. Their density-of-states mass, with all bands and valleys, is 4.49 mₑ. At the edge's own wavevector, the next band lies 0.02 eV lower. Among the states within 0.1 eV of the edge, that vertical distance falls to zero."]}, "run_times": {"this_property": ["r²SCAN+rVV10 single point with band energies, 7 runs (28 atoms, 16 k-points): from 9 s (bands at 1 k-point) to 68 s (bands at 320 k-points) on 16 vCPUs (AMD EPYC), summing to 5.1 min.", "BoltzTraP2, band interpolation and Boltzmann transport (28 atoms, 6 bands, 775 irreducible k-points): 23 s on 4 vCPUs (AMD EPYC).", "Together these used 83 vCPU-minutes."]}}